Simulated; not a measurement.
{"formula": "Ba2YAlO5", "space_group": "P2_1/c", "property": "elastic stiffness", "method": {"name": "r²SCAN, from the stresses under strains of about 1% with the atoms relaxed, at 0 K", "program": "dft", "known_error": "In our tests of r²SCAN on semiconductors and insulators without moments, the bulk modulus was typically 6% from the measured one (167 crystals), and the shear modulus 4%, mostly too high (57)."}, "notes": ["The constants are the independent ones, in Voigt's notation, with x along a and y in the plane of a and b.", "The first three moduli are a polycrystal's, as Hill's means of Reuss's and Voigt's bounds, and they give the sound speeds and the Debye temperature. The hydrostatic bulk modulus is a single crystal's, in the limit of zero pressure. The minimum conductivity is Cahill's estimate of what vibrations alone would carry in the same solid fully disordered, at high temperature, and isn't the crystal's.", "An elastically stable crystal can still have unstable vibrations.", "The remaining notes are on the crystal's structure and ground state.", "The gap in r²SCAN is typically 20 to 30% too narrow, by our tests."], "values": {"bulk_modulus_GPa": 84.7, "shear_modulus_GPa": 51.2, "young_modulus_GPa": 128, "poisson_ratio": 0.25, "elastically_stable": true, "elastic_constants_GPa": {"C11": 144, "C12": 44.0, "C13": 50.7, "C22": 196, "C23": 61.5, "C33": 168, "C44": 66.8, "C55": 38.7, "C66": 46.9, "C15": 28.6, "C25": 8.6, "C35": 18.5, "C46": 0.5}, "density_g_per_cm3": 5.4, "hydrostatic_bulk_modulus_GPa": 78.2, "bulk_modulus_bounds_GPa": [78.2, 91.1], "shear_modulus_bounds_GPa": [48.5, 53.9], "universal_anisotropy_index": 0.73, "bulk_over_shear_modulus": 1.65, "young_moduli_along_x_y_z_GPa": [111, 168, 136], "linear_compressibilities_along_x_y_z_per_TPa": [6.1, 2.83, 3.85], "longitudinal_sound_speed_km_per_s": 5.32, "transverse_sound_speed_km_per_s": 3.08, "mean_sound_speed_km_per_s": 3.42, "debye_temperature_K": 403, "minimum_lattice_thermal_conductivity_W_per_m_K": 1.0}, "structure": {"cell": {"a": 7.654, "b": 6.026, "c": 14.532, "beta": 120.25}, "sites": [["Ba", "4e", 0.1195, 0.2461, 0.1231], ["Ba", "4e", 0.3658, 0.7443, 0.3496], ["Y", "4e", 0.1397, 0.2494, 0.874], ["Al", "4e", 0.3365, 0.74, 0.082], ["O", "4e", 0.0185, 0.534, 0.7669], ["O", "4e", 0.172, 0.739, 0.6341], ["O", "4e", 0.2595, 0.5442, 0.4858], ["O", "4e", 0.2823, 0.0202, 0.516], ["O", "4e", 0.4008, 0.2398, 0.8292]], "relaxed_in": "r²SCAN", "starting_structure": "a guess, made by putting other elements into another crystal's structure, and relaxing or resizing it with learned potentials"}, "ground_state": {"method": "r²SCAN", "program": "dft", "energy_above_hull_meV_per_atom": 0, "magnetic_order": "none"}, "run_times": {"this_property": ["r²SCAN relaxation in a fixed cell for the elastic constants, 9 runs (36 atoms, 36 k-points): from 14 s (1 step) to 53 s (5 steps) on 16 vCPUs (AMD EPYC), summing to 5.2 min."]}}